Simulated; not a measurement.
{"material": "Fm-3m CaTe(100) on R-3c MgCO₃(10-14)", "family": "junctions of semiconductors and insulators", "design": {"substrate": "MgCO3", "film": "CaTe", "fit": 1}, "method": "One abrupt interface between two stoichiometric slabs in vacuum, at 0 K, with the film strained to the substrate. Indices are on the axes of each space group's standard setting. Each crystal was relaxed beforehand in r²SCAN+rVV10 in VASP. The learned potential PET-MAD ranked its faces and endings, and with D3 chose the arrangement, and but for magnetic metals and some other magnets set the film's thinning and inner displacements and each slab's far face, which DFT holds as they are. r²SCAN+rVV10 in our DFT code (PAW, 480 eV, dipole correction) relaxed up to 6 Å on each side of the interface, and the same atoms of each slab alone, for up to three pairs of endings. The values are those of the pair with the highest work of separation less the cost of its two cuts, which is the potential's less what the bare slabs gain in DFT. Band edges are those of the unstrained bulk crystals in HSE06, plus any spin–orbit shift from r²SCAN in VASP, lined up by the atoms' potentials in each slab's middle, and followed to the interface along any field there.", "check_against_measurements": {"summary": "The valence offsets were compared with published measurements on 103 pairs, whatever face was measured, and the conduction offsets on 40, many of them derived from measured gaps. They were 0.91 and 0.93 eV off (root mean square). Half of the valence offsets were within 0.38 eV, but 19 missed by over 1 eV, and the worst by 3.9 eV. Sorted afterwards, those with a face that is said to be made neutral by a partly filled plane, or with a warning of a field, did no better than predicting no change, and those with a gap of over 6 eV were about 1.2 eV off. The work and the dipole are unchecked. About a fifth of the library was added after this comparison: most of its magnets, ordered alloys and semimetals, every crystal of over 24 atoms, and those with Pr, Nd or a noble gas.", "properties": {"valence offset": {"bar": "missed, with a mean error in a change of 0.92 eV, against a bar of 0.35 and 1.76 for predicting no change", "least_change_taken_as_resolved": "0.95 eV"}, "conduction offset": {"bar": "missed, with a mean error in a change of 0.70 eV, against a bar of 0.35 and 1.42 for predicting no change", "least_change_taken_as_resolved": "0.95 eV"}}}, "known_limit": "Our DFT code often warns that a k-mesh, which is shifted off Γ, lacks the crystal's symmetry. For 107 bulk crystals with that warning, the HSE06 gaps were within 0.1 eV of VASP's. Its effect on the slabs is untested.", "warnings": ["Nothing tests whether the two crystals would react, or whether this interface could be grown. Other faces, endings or oxygen contents can give very different values."], "substrate": {"formula": "MgCO3", "space_group": "R-3c", "lattice_lengths_A": [4.619, 4.619, 14.78], "face": "(10-14)", "cells_in_the_ending": 1, "outer_planes_before_relaxing": "O₂, Mg₂C₂O₂ at 0.8 Å, O₂ at 1.5 Å, O₂ at 2.7 Å", "hse06_gap_eV": 7.15, "r2scan_rvv10_gap_without_spin_orbit_coupling_eV": 5.78, "spin_orbit_coupling_included": false, "bare_ionisation_energy_eV": 8.6, "bare_electron_affinity_eV": 1.45}, "film": {"formula": "CaTe", "space_group": "Fm-3m", "lattice_lengths_A": [6.36, 6.36, 6.36], "face": "(100)", "cells_in_the_ending": 1, "outer_planes_before_relaxing": "CaTe, CaTe at 3.2 Å", "note": "The lattice lengths are the unstrained crystal's, and the bare levels the strained film's.", "hse06_gap_eV": 2.02, "r2scan_rvv10_gap_without_spin_orbit_coupling_eV": 1.9, "spin_orbit_coupling_included": true, "bare_ionisation_energy_eV": 4.66, "bare_electron_affinity_eV": 2.63}, "fit": "5 cells of CaTe(100) on 3 of MgCO₃(10-14), with [011] along [1-210], in 100.6 Å² and 270 atoms; the film is strained by +2.7% and −3.1% in the plane and +0.3% along its normal", "values": {"valence_offset_eV": 4.05, "conduction_offset_eV": -1.07, "work_of_separation_J_per_m2": 0.58, "shortest_distance_across_A": 2.45, "interface_dipole_eV": 0.11, "alignment": "straddling (type I), with the lower conduction edge in CaTe and the higher valence edge in CaTe"}, "standard_errors": {}, "definitions": {"valence_offset_eV": "The film's valence edge less the substrate's.", "conduction_offset_eV": "The film's conduction edge less the substrate's.", "work_of_separation_J_per_m2": "The energy to part the interface into two relaxed slabs, with the film still strained.", "shortest_distance_across_A": "The shortest distance between an atom of the substrate and one of the film.", "interface_dipole_eV": "How far joining raises the film's levels against the substrate's, from where a common vacuum level puts them."}, "search": ["the learned potential PET-MAD, with D3's dispersion, relaxed 32 placings, and has a work of separation of 0.66 J/m² for this one", "MgCO₃ ends, before relaxing and in one cell of its face, in O₂, Mg₂C₂O₂ at 0.8 Å, O₂ at 1.5 Å, O₂ at 2.7 Å", "CaTe ends, before relaxing and in one cell of its face, in CaTe, CaTe at 3.2 Å"], "other_endings": [], "bonding": "shortest distance across 2.45 Å (Ca–O, the film's atom first); contacts within 1.17 times their covalent radii and 0.7 Å of both atoms' shortest: Ca–O 5.0 per nm² at 2.45–2.69 Å, Te–Mg 3.0 per nm² at 3.08–3.19 Å", "structure": {"cell_A": [[4.619, 0.0, 0.0], [0.0, 21.782, 0.0], [0.0, 0.0, 50.4]], "symbols": "O O Mg Mg C C O O O O O O Mg Mg C C O O O O O O Mg Mg C C O O O O O O Mg Mg C C O O O O O O Mg Mg C C O O O O O O Mg Mg C C O O O O O O Mg Mg C C O O O O O O Mg Mg C C O O O O O O Mg Mg C C O O O O O O Mg Mg C C O O O O O O Mg Mg C C O O O O O O Mg Mg C C O O O O O O Mg Mg C C O O O O O O Mg Mg C C O O O O O O Mg Mg C C O O O O O O Mg Mg C C O O O O O O Mg Mg C C O O O O O O Mg Mg C C O O O O O O Mg Mg C C O O O O O O Mg Mg C C O O O O O O Mg Mg C C O O O O Ca Te Ca Te Ca Te Ca Te Ca Te Ca Te Ca Te Ca Te Ca Te Ca Te Ca Te Ca Te Ca Te Ca Te Ca Te Ca Te Ca Te Ca Te Ca Te Ca Te Ca Te Ca Te Ca Te Ca Te Ca Te Ca Te Ca Te Ca Te Ca Te Ca Te", "substrate_atoms": 210, "positions_from_the_learned_potential_A": [[1.59, 5.14, 7.09], [3.02, 1.51, 7.09], [4.58, 0.52, 7.93], [0.04, 4.15, 7.93], [2.34, 2.32, 7.77], [2.27, 5.95, 7.77], [1.04, 2.32, 7.71], [3.57, 5.95, 7.71], [2.93, 3.18, 8.56], [1.68, 6.81, 8.56], [3.96, 0.83, 9.85], [0.65, 4.46, 9.85], [2.32, 3.46, 10.55], [2.29, 7.09, 10.55], [0.0, 5.28, 10.58], [4.62, 1.65, 10.58], [3.34, 5.28, 10.55], [1.28, 1.65, 10.55], [0.64, 6.1, 11.33], [3.98, 2.47, 11.33], [1.67, 3.76, 12.54], [2.95, 0.13, 12.54], [4.62, 6.4, 13.29], [4.62, 2.77, 13.29], [2.31, 0.95, 13.29], [2.31, 4.58, 13.29], [1.02, 0.95, 13.29], [3.6, 4.58, 13.29], [2.95, 1.77, 14.05], [1.67, 5.4, 14.05], [3.97, 6.7, 15.25], [0.64, 3.07, 15.25], [2.31, 2.08, 16.01], [2.31, 5.71, 16.01], [4.62, 3.89, 16.01], [4.62, 0.26, 16.01], [3.33, 3.89, 16.01], [1.29, 0.26, 16.01], [0.64, 4.71, 16.77], [3.97, 1.08, 16.77], [1.67, 2.38, 17.97], [2.95, 6.01, 17.97], [4.62, 5.01, 18.72], [4.62, 1.38, 18.72], [2.31, 6.83, 18.72], [2.31, 3.2, 18.72], [1.02, 6.83, 18.72], [3.6, 3.2, 18.72], [2.95, 0.39, 19.48], [1.67, 4.02, 19.48], [3.98, 5.35, 20.69], [0.63, 1.68, 20.65], [2.29, 0.71, 21.37], [2.31, 4.33, 21.37], [4.61, 2.51, 21.38], [4.62, 6.13, 21.48], [3.33, 2.51, 21.4], [1.28, 6.14, 21.48], [0.64, 3.34, 22.1], [3.98, 6.92, 22.27], [1.67, 1.0, 23.33], [2.93, 4.57, 23.31], [0.01, 3.57, 24.0], [4.58, 0.06, 23.93], [2.32, 5.28, 24.18], [2.31, 1.85, 24.07], [1.03, 5.33, 24.22], [3.6, 1.82, 24.11], [2.99, 5.92, 25.05], [1.68, 2.7, 24.76], [1.59, 12.4, 7.09], [3.02, 8.77, 7.09], [4.58, 7.78, 7.93], [0.04, 11.41, 7.93], [2.34, 9.58, 7.77], [2.27, 13.21, 7.77], [1.04, 9.58, 7.71], [3.57, 13.21, 7.71], [2.93, 10.44, 8.56], [1.68, 14.07, 8.56], [3.96, 8.09, 9.85], [0.65, 11.72, 9.85], [2.32, 10.72, 10.55], [2.29, 14.35, 10.55], [0.0, 12.54, 10.58], [4.62, 8.91, 10.58], [3.34, 12.54, 10.55], [1.28, 8.91, 10.55], [0.64, 13.36, 11.33], [3.98, 9.73, 11.33], [1.67, 11.02, 12.54], [2.95, 7.39, 12.54], [4.62, 13.66, 13.29], [4.62, 10.03, 13.29], [2.31, 8.21, 13.29], [2.31, 11.84, 13.29], [1.02, 8.21, 13.29], [3.6, 11.84, 13.29], [2.95, 9.03, 14.05], [1.67, 12.66, 14.05], [3.97, 13.96, 15.25], [0.64, 10.33, 15.25], [2.31, 9.34, 16.01], [2.31, 12.97, 16.01], [4.62, 11.15, 16.01], [4.62, 7.52, 16.01], [3.33, 11.15, 16.01], [1.29, 7.52, 16.01], [0.64, 11.97, 16.77], [3.97, 8.34, 16.77], [1.67, 9.64, 17.97], [2.95, 13.27, 17.97], [4.62, 12.28, 18.72], [4.62, 8.64, 18.72], [2.31, 14.09, 18.72], [2.31, 10.46, 18.72], [1.02, 14.09, 18.72], [3.6, 10.46, 18.72], [2.95, 7.65, 19.48], [1.67, 11.28, 19.48], [3.99, 12.58, 20.78], [0.64, 8.94, 20.76], [2.32, 7.92, 21.46], [2.31, 11.56, 21.49], [0.01, 9.74, 21.55], [0.01, 13.39, 21.54], [3.35, 9.74, 21.57], [1.29, 13.39, 21.56], [0.66, 10.53, 22.32], [3.97, 14.21, 22.29], [1.72, 8.09, 23.55], [2.95, 11.84, 23.59], [0.06, 10.85, 24.28], [4.59, 7.11, 24.24], [2.33, 12.71, 24.3], [2.32, 8.93, 24.3], [1.05, 12.73, 24.35], [3.61, 8.95, 24.38], [2.98, 13.55, 25.02], [1.66, 9.74, 25.04], [1.59, 19.66, 7.09], [3.02, 16.03, 7.09], [4.58, 15.04, 7.93], [0.04, 18.67, 7.93], [2.34, 16.84, 7.77], [2.27, 20.47, 7.77], [1.04, 16.84, 7.71], [3.57, 20.47, 7.71], [2.93, 17.7, 8.56], [1.68, 21.33, 8.56], [3.96, 15.35, 9.85], [0.65, 18.98, 9.85], [2.32, 17.98, 10.55], [2.29, 21.61, 10.55], [0.0, 19.8, 10.58], [4.62, 16.17, 10.58], [3.34, 19.81, 10.55], [1.28, 16.17, 10.55], [0.64, 20.62, 11.33], [3.98, 16.99, 11.33], [1.67, 18.28, 12.54], [2.95, 14.65, 12.54], [4.62, 20.92, 13.29], [4.62, 17.29, 13.29], [2.31, 15.47, 13.29], [2.31, 19.1, 13.29], [1.02, 15.47, 13.29], [3.6, 19.1, 13.29], [2.95, 16.29, 14.05], [1.67, 19.92, 14.05], [3.97, 21.22, 15.25], [0.64, 17.59, 15.25], [2.31, 16.6, 16.01], [2.31, 20.23, 16.01], [4.62, 18.41, 16.01], [4.62, 14.78, 16.01], [3.33, 18.41, 16.01], [1.29, 14.78, 16.01], [0.64, 19.23, 16.77], [3.97, 15.6, 16.77], [1.67, 16.9, 17.97], [2.95, 20.53, 17.97], [4.62, 19.54, 18.72], [4.62, 15.91, 18.72], [2.31, 21.35, 18.72], [2.31, 17.72, 18.72], [1.02, 21.35, 18.72], [3.6, 17.72, 18.72], [2.95, 14.91, 19.48], [1.67, 18.54, 19.48], [3.99, 19.8, 20.67], [0.65, 16.2, 20.74], [2.33, 15.21, 21.47], [2.32, 18.86, 21.42], [0.02, 17.03, 21.49], [4.62, 20.65, 21.39], [3.35, 17.04, 21.51], [1.28, 20.65, 21.44], [0.67, 17.88, 22.21], [3.95, 21.5, 22.09], [1.69, 15.6, 23.58], [2.99, 19.28, 23.51], [0.07, 18.28, 24.1], [4.59, 14.6, 24.23], [2.33, 20.15, 24.21], [2.32, 16.48, 24.28], [1.04, 20.11, 24.2], [3.61, 16.48, 24.3], [2.94, 21.03, 24.91], [1.69, 17.35, 24.98], [0.05, 6.88, 43.14], [2.36, 9.06, 43.31], [2.36, 9.06, 40.1], [0.05, 6.88, 40.05], [0.05, 6.88, 36.89], [2.36, 9.06, 36.89], [2.36, 9.06, 33.7], [0.05, 6.88, 33.7], [0.06, 6.91, 30.5], [2.36, 9.09, 30.56], [2.35, 9.2, 27.33], [0.14, 7.03, 27.38], [0.05, 2.53, 43.14], [2.36, 4.7, 43.31], [2.36, 4.71, 40.1], [0.05, 2.53, 40.05], [0.05, 2.52, 36.89], [2.36, 4.7, 36.89], [2.36, 4.7, 33.7], [0.05, 2.52, 33.7], [0.04, 2.54, 30.48], [2.36, 4.74, 30.52], [2.39, 4.83, 27.28], [4.6, 2.55, 27.4], [0.05, 19.95, 43.14], [2.36, 0.35, 43.31], [2.36, 0.35, 40.1], [0.05, 19.95, 40.05], [0.05, 19.95, 36.89], [2.36, 0.35, 36.89], [2.36, 0.35, 33.7], [0.05, 19.95, 33.7], [0.05, 19.91, 30.52], [2.35, 0.33, 30.53], [2.41, 0.24, 27.31], [0.06, 19.81, 27.43], [0.05, 15.6, 43.14], [2.36, 17.77, 43.31], [2.36, 17.78, 40.1], [0.05, 15.6, 40.05], [0.05, 15.59, 36.89], [2.36, 17.77, 36.89], [2.36, 17.77, 33.7], [0.05, 15.59, 33.7], [0.05, 15.56, 30.52], [2.36, 17.73, 30.56], [2.32, 17.67, 27.35], [0.06, 15.51, 27.38], [0.05, 11.24, 43.14], [2.36, 13.42, 43.31], [2.36, 13.42, 40.1], [0.05, 11.24, 40.05], [0.05, 11.24, 36.89], [2.36, 13.42, 36.89], [2.36, 13.42, 33.7], [0.05, 11.24, 33.7], [0.04, 11.24, 30.52], [2.35, 13.4, 30.56], [2.37, 13.43, 27.35], [4.61, 11.3, 27.39]], "relaxed_positions_A": [[1.59, 5.14, 7.09], [3.02, 1.51, 7.09], [4.58, 0.52, 7.93], [0.04, 4.15, 7.93], [2.34, 2.32, 7.77], [2.27, 5.95, 7.77], [1.04, 2.32, 7.71], [3.57, 5.95, 7.71], [2.93, 3.18, 8.56], [1.68, 6.81, 8.56], [3.96, 0.83, 9.85], [0.65, 4.46, 9.85], [2.32, 3.46, 10.55], [2.29, 7.09, 10.55], [0.0, 5.28, 10.58], [4.62, 1.65, 10.58], [3.34, 5.28, 10.55], [1.28, 1.65, 10.55], [0.64, 6.1, 11.33], [3.98, 2.47, 11.33], [1.67, 3.76, 12.54], [2.95, 0.13, 12.54], [4.62, 6.4, 13.29], [4.62, 2.77, 13.29], [2.31, 0.95, 13.29], [2.31, 4.58, 13.29], [1.02, 0.95, 13.29], [3.6, 4.58, 13.29], [2.95, 1.77, 14.05], [1.67, 5.4, 14.05], [3.97, 6.7, 15.25], [0.64, 3.07, 15.25], [2.31, 2.08, 16.01], [2.31, 5.71, 16.01], [4.62, 3.89, 16.01], [4.62, 0.26, 16.01], [3.33, 3.89, 16.01], [1.29, 0.26, 16.01], [0.64, 4.71, 16.77], [3.97, 1.08, 16.77], [1.67, 2.38, 17.97], [2.95, 6.01, 17.97], [4.62, 5.01, 18.72], [4.62, 1.38, 18.72], [2.31, 6.83, 18.72], [2.31, 3.2, 18.72], [1.02, 6.83, 18.72], [3.6, 3.2, 18.72], [2.95, 0.39, 19.48], [1.67, 4.02, 19.48], [3.97, 5.35, 20.67], [0.64, 1.68, 20.64], [2.29, 0.71, 21.4], [2.31, 4.33, 21.39], [4.61, 2.51, 21.38], [4.62, 6.13, 21.46], [3.33, 2.5, 21.38], [1.28, 6.13, 21.44], [0.63, 3.33, 22.11], [3.99, 6.92, 22.25], [1.65, 1.0, 23.33], [2.95, 4.57, 23.3], [0.0, 3.57, 24.06], [4.59, 0.04, 23.99], [2.32, 5.29, 24.15], [2.31, 1.86, 24.04], [1.03, 5.33, 24.16], [3.61, 1.8, 24.05], [2.98, 5.93, 25.03], [1.71, 2.73, 24.72], [1.59, 12.4, 7.09], [3.02, 8.77, 7.09], [4.58, 7.78, 7.93], [0.04, 11.41, 7.93], [2.34, 9.58, 7.77], [2.27, 13.21, 7.77], [1.04, 9.58, 7.71], [3.57, 13.21, 7.71], [2.93, 10.44, 8.56], [1.68, 14.07, 8.56], [3.96, 8.09, 9.85], [0.65, 11.72, 9.85], [2.32, 10.72, 10.55], [2.29, 14.35, 10.55], [0.0, 12.54, 10.58], [4.62, 8.91, 10.58], [3.34, 12.54, 10.55], [1.28, 8.91, 10.55], [0.64, 13.36, 11.33], [3.98, 9.73, 11.33], [1.67, 11.02, 12.54], [2.95, 7.39, 12.54], [4.62, 13.66, 13.29], [4.62, 10.03, 13.29], [2.31, 8.21, 13.29], [2.31, 11.84, 13.29], [1.02, 8.21, 13.29], [3.6, 11.84, 13.29], [2.95, 9.03, 14.05], [1.67, 12.66, 14.05], [3.97, 13.96, 15.25], [0.64, 10.33, 15.25], [2.31, 9.34, 16.01], [2.31, 12.97, 16.01], [4.62, 11.15, 16.01], [4.62, 7.52, 16.01], [3.33, 11.15, 16.01], [1.29, 7.52, 16.01], [0.64, 11.97, 16.77], [3.97, 8.34, 16.77], [1.67, 9.64, 17.97], [2.95, 13.27, 17.97], [4.62, 12.28, 18.72], [4.62, 8.64, 18.72], [2.31, 14.09, 18.72], [2.31, 10.46, 18.72], [1.02, 14.09, 18.72], [3.6, 10.46, 18.72], [2.95, 7.65, 19.48], [1.67, 11.28, 19.48], [3.98, 12.58, 20.75], [0.65, 8.95, 20.73], [2.32, 7.92, 21.49], [2.31, 11.56, 21.52], [0.01, 9.74, 21.51], [0.01, 13.39, 21.51], [3.34, 9.75, 21.52], [1.29, 13.4, 21.52], [0.65, 10.54, 22.29], [3.98, 14.21, 22.27], [1.71, 8.1, 23.51], [2.95, 11.83, 23.54], [0.04, 10.83, 24.3], [4.6, 7.11, 24.28], [2.32, 12.7, 24.26], [2.33, 8.94, 24.27], [1.04, 12.72, 24.28], [3.62, 8.95, 24.31], [2.96, 13.53, 24.99], [1.67, 9.74, 25.02], [1.59, 19.66, 7.09], [3.02, 16.03, 7.09], [4.58, 15.04, 7.93], [0.04, 18.67, 7.93], [2.34, 16.84, 7.77], [2.27, 20.47, 7.77], [1.04, 16.84, 7.71], [3.57, 20.47, 7.71], [2.93, 17.7, 8.56], [1.68, 21.33, 8.56], [3.96, 15.35, 9.85], [0.65, 18.98, 9.85], [2.32, 17.98, 10.55], [2.29, 21.61, 10.55], [0.0, 19.8, 10.58], [4.62, 16.17, 10.58], [3.34, 19.81, 10.55], [1.28, 16.17, 10.55], [0.64, 20.62, 11.33], [3.98, 16.99, 11.33], [1.67, 18.28, 12.54], [2.95, 14.65, 12.54], [4.62, 20.92, 13.29], [4.62, 17.29, 13.29], [2.31, 15.47, 13.29], [2.31, 19.1, 13.29], [1.02, 15.47, 13.29], [3.6, 19.1, 13.29], [2.95, 16.29, 14.05], [1.67, 19.92, 14.05], [3.97, 21.22, 15.25], [0.64, 17.59, 15.25], [2.31, 16.6, 16.01], [2.31, 20.23, 16.01], [4.62, 18.41, 16.01], [4.62, 14.78, 16.01], [3.33, 18.41, 16.01], [1.29, 14.78, 16.01], [0.64, 19.23, 16.77], [3.97, 15.6, 16.77], [1.67, 16.9, 17.97], [2.95, 20.53, 17.97], [4.62, 19.54, 18.72], [4.62, 15.91, 18.72], [2.31, 21.35, 18.72], [2.31, 17.72, 18.72], [1.02, 21.35, 18.72], [3.6, 17.72, 18.72], [2.95, 14.91, 19.48], [1.67, 18.54, 19.48], [3.98, 19.81, 20.66], [0.65, 16.21, 20.73], [2.32, 15.22, 21.51], [2.32, 18.86, 21.46], [0.01, 17.04, 21.47], [4.61, 20.66, 21.39], [3.35, 17.04, 21.48], [1.28, 20.65, 21.41], [0.65, 17.87, 22.21], [3.96, 21.5, 22.11], [1.68, 15.59, 23.54], [2.99, 19.27, 23.48], [0.06, 18.26, 24.15], [4.6, 14.57, 24.27], [2.32, 20.13, 24.17], [2.32, 16.46, 24.24], [1.03, 20.08, 24.14], [3.61, 16.45, 24.22], [2.91, 21.01, 24.87], [1.71, 17.33, 24.95], [0.05, 6.88, 43.11], [2.36, 9.06, 43.28], [2.36, 9.06, 40.07], [0.05, 6.88, 40.01], [0.04, 6.88, 36.86], [2.35, 9.05, 36.86], [2.35, 9.05, 33.67], [0.04, 6.88, 33.67], [0.06, 6.91, 30.5], [2.36, 9.08, 30.52], [2.35, 9.21, 27.35], [0.15, 7.05, 27.35], [0.05, 2.52, 43.11], [2.36, 4.7, 43.28], [2.36, 4.7, 40.07], [0.05, 2.52, 40.01], [0.04, 2.52, 36.86], [2.35, 4.7, 36.86], [2.35, 4.7, 33.67], [0.04, 2.52, 33.67], [0.04, 2.53, 30.47], [2.36, 4.73, 30.47], [2.41, 4.84, 27.28], [4.59, 2.54, 27.32], [0.05, 19.95, 43.11], [2.36, 0.34, 43.28], [2.36, 0.34, 40.07], [0.05, 19.95, 40.01], [0.04, 19.95, 36.86], [2.35, 0.34, 36.86], [2.35, 0.34, 33.67], [0.04, 19.95, 33.67], [0.04, 19.91, 30.5], [2.35, 0.32, 30.47], [2.39, 0.24, 27.31], [0.06, 19.8, 27.33], [0.05, 15.59, 43.11], [2.36, 17.77, 43.28], [2.36, 17.77, 40.07], [0.05, 15.59, 40.01], [0.04, 15.59, 36.86], [2.35, 17.77, 36.86], [2.35, 17.77, 33.67], [0.04, 15.59, 33.67], [0.05, 15.56, 30.51], [2.36, 17.73, 30.51], [2.32, 17.66, 27.35], [0.05, 15.51, 27.31], [0.05, 11.23, 43.11], [2.36, 13.41, 43.28], [2.36, 13.41, 40.07], [0.05, 11.23, 40.01], [0.04, 11.23, 36.86], [2.35, 13.41, 36.86], [2.35, 13.41, 33.67], [0.04, 11.23, 33.67], [0.04, 11.24, 30.52], [2.35, 13.4, 30.52], [2.36, 13.43, 27.36], [4.61, 11.31, 27.34]], "largest_force_eV_per_A": 0.098}, "run_times": ["structure search with the learned potential PET-MAD and D3 (270 atoms): 1,221 s on 16 vCPUs (AMD EPYC).", "r²SCAN+rVV10 potentials and edges of a bulk crystal in our DFT code, 2 runs (2 to 10 atoms): 4 to 5 s each on 16 vCPUs (AMD EPYC).", "HSE06 band edges of a bulk crystal in our DFT code, 2 runs (2 to 10 atoms): 4 to 7 s each on 16 vCPUs (AMD EPYC).", "r²SCAN+rVV10 relaxation of a slab in our DFT code, 3 runs (60 to 270 atoms): 71 to 3,235 s each on 16 vCPUs (AMD EPYC, Intel Xeon).", "r²SCAN+rVV10 single point of a slab in our DFT code (270 atoms): 329 s on 60 vCPUs (AMD EPYC).", "r²SCAN+rVV10 single point of a slab in our DFT code, 2 runs (60 to 210 atoms): 62 to 274 s each on 16 vCPUs (AMD EPYC, Intel Xeon)."]}